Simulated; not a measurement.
{"step": "ring-C6* → chain-C6*", "abbreviations": {"ring-C6": "a ring of bare carbon atoms, C6", "chain-C6": "a chain of bare carbon atoms, C6"}, "face": "Al₃Ti(110)", "method": "r²SCAN+rVV10 single points in two plane-wave PAW programs, our DFT code and VASP 6.6.1 (at 600 eV, mostly on its GW or hard potentials, with real-space projectors and from a rough start in RPBE), on a saddle and the minima on its two sides, as rev-vdW-DF2 made them from a learned potential's path. They share the slab of 84 atoms, the k-mesh and the smearing. Both values are without spin, so that they can be compared. rev-vdW-DF2 found no moment at the saddle, though r²SCAN may have a lower, magnetic state. The minima needn't be the lowest states of the reactants and products, and a star marks what is adsorbed. This tests the programs, and says nothing of the functional's own error.", "bonded": {"before": "C to 1 Al and 1 Ti (×2); C to 2 Al and 1 Ti (×2); C to 3 Al and 1 Ti (×2)", "top": "C to 1 Al and 1 Ti (×3); C to 2 Al and 1 Ti (×2); C to 3 Al and 1 Ti", "after": "C to 1 Al and 1 Ti (×2); C to 2 Al and 1 Ti; C to 3 Al and 1 Ti; C to 2 Al; C to 1 Ti"}, "top_above_the_minimum_before_it_eV": {"our DFT code": 0.802, "VASP": 0.791, "difference": "0.011 eV, 1.4% of their mean size"}, "top_above_the_minimum_after_it_eV": {"our DFT code": 0.227, "VASP": 0.217, "difference": "0.010 eV, 4.5% of their mean size"}, "run_times": ["r²SCAN+rVV10 single point on a slab in our DFT code, with a search for lower electronic states, 3 runs (90 atoms): 94 to 125 s each on 16 vCPUs (AMD EPYC)."]}